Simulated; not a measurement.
{"material": "Pn-3m SiC₂N₄(110) on P6₃/mmc GaSe(0001)", "family": "junctions of semiconductors and insulators", "design": {"substrate": "GaSe P6_3/mmc", "film": "SiC2N4", "fit": 1}, "method": "Our DFT code. r²SCAN+rVV10 with PAW at 480 eV and a dipole correction, on two stoichiometric slabs that meet at one interface, in vacuum. A metal's slab is about 12 Å thick, and another's about 18 to 22 Å, or less in the densest crystals. The learned potential PET-MAD, with D3, thins the strained film, relaxes each slab's far face, and searches the placings of a few stored endings. It moves a magnetic metal, and some other magnets, only as a whole, and those thin as a usual metal does. For up to three pairs of endings, DFT then relaxes up to 6 Å on each side of the interface, with the rest of the film rigid, and the same atoms of each slab alone. The values are those of the pair with the highest work of separation less the cost of its two cuts, which is the potential's less what the bare slabs gain in DFT. Band edges are the unstrained bulk crystals' in HSE06, plus spin–orbit shifts from r²SCAN in VASP where an element is as heavy as Cu (in a magnet, only with Se, Br, Te or I). They are lined up by the atoms' potentials in each slab's middle, and followed to the interface along any field there. Where a metal's carriers enter r²SCAN's own bands, they are read just behind the relaxed atoms. The crystals were relaxed once beforehand in VASP's r²SCAN+rVV10, and PET-MAD ranked their faces.", "check_against_measurements": {"summary": "The valence offsets were compared with published measurements on 103 pairs, whatever face was measured, and the conduction offsets on 40, many of them derived from measured gaps. They were 0.91 and 0.93 eV off (root mean square). Half of the valence offsets were within 0.38 eV, but 19 missed by over 1 eV, and the worst by 3.9 eV. Sorted afterwards, those with a face that is said to be made neutral by a partly filled plane, or with a warning of a field, did no better than predicting no change, and those with a gap of over 6 eV were about 1.2 eV off. The work and the dipole are unchecked. About a fifth of the library was added after this comparison: most of its magnets, ordered alloys and semimetals, every crystal of over 24 atoms, and those with Pr, Nd or a noble gas.", "properties": {"valence offset": {"bar": "missed, with a mean error in a change of 0.92 eV, against a bar of 0.35 and 1.76 for predicting no change", "least_change_taken_as_resolved": "0.95 eV"}, "conduction offset": {"bar": "missed, with a mean error in a change of 0.70 eV, against a bar of 0.35 and 1.42 for predicting no change", "least_change_taken_as_resolved": "0.95 eV"}}}, "no_result": "In the learned potential PET-MAD the two crystals' atoms mix at once, so the search found no abrupt interface.", "run_times": ["HSE06 band edges of a bulk crystal in our DFT code, 2 runs (8 to 14 atoms): 7 s each on 16 vCPUs (AMD EPYC).", "r²SCAN+rVV10 potentials and edges of a bulk crystal in our DFT code, 2 runs (8 to 14 atoms): 5 to 7 s each on 16 vCPUs (AMD EPYC, Intel Xeon)."]}